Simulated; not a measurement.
{"material": "P6₃/mmc Ti₃Al(0001) on P6₃/mmc Zr₂N₂S(0001)", "family": "metals on semiconductors and insulators", "design": {"substrate": "Zr2N2S", "film": "Ti3Al", "fit": 1}, "method": "One abrupt interface between two stoichiometric slabs in vacuum, at 0 K, with the film strained to the substrate. Indices are on the axes of each space group's standard setting. Each crystal was relaxed beforehand in r²SCAN+rVV10 in VASP. The learned potential PET-MAD ranked its faces and endings, and with D3 chose the arrangement, and but for magnetic metals and some other magnets set the film's thinning and inner displacements and each slab's far face, which DFT holds as they are. r²SCAN+rVV10 in our DFT code (PAW, 480 eV, dipole correction) relaxed up to 6 Å on each side of the interface, and the same atoms of each slab alone, for up to three pairs of endings. The values are those of the pair with the highest work of separation less the cost of its two cuts, which is the potential's less what the bare slabs gain in DFT. Band edges are those of the unstrained bulk crystals in HSE06, plus any spin–orbit shift from r²SCAN in VASP, lined up by the atoms' potentials in each slab's middle, and followed to the interface along any field there.", "check_against_measurements": {"summary": "The barriers were compared with published measurements on 249 pairs, whatever face was measured and with a pair's two barriers related by its measured gap, and were 0.45 eV off for electrons and 0.53 for holes (root mean square), with the largest misses on wide gaps. Their differences between two substrates under one metal beat predicting none, though for electrons only narrowly without the gaps of over 5 eV, but those between two metals on one substrate didn't: they were 0.44 eV off against 0.38, though 70% of those measured at 0.2 eV or more had the right sign. The works were compared with those of 62 pairs, mostly from liquid drops on ceramics or glass and then raised by 28% (the median by which the solid metals' calculated surface energies exceed their liquids' measured surface tensions), and were 0.76 J/m² too high on average, most of all on nitrides, SiC and diamond, and their differences were worse than predicting none (1.04 against 0.54 J/m²). The dipole is unchecked. Where two metals' barriers were calculated to differ by 0.65 eV or more, the measured difference was typically a third of that, so a ranking of metals is the calculation's, and may not hold in real contacts. The 25 electron barriers that were calculated at 0.6 eV or less, with 1.5 eV or more for holes, were 0.5 eV too low on average. About a fifth of the library was added after this comparison: most of its magnets, ordered alloys and semimetals, every crystal of over 24 atoms, and those with Pr, Nd or a noble gas. Eleven electron barriers with those metals, seven of them Cr's, were then 0.77 eV off, or 0.43 without Cr on BN, which was 2.2 eV too low. Three more were stopped unfinished.", "properties": {"electron barrier": {"bar": "missed, with an error in a change of substrate of 0.63 eV, against a bar of 0.40 and 1.31 for predicting no change", "least_change_taken_as_resolved": "0.65 eV"}, "hole barrier": {"bar": "missed, with an error in a change of substrate of 0.80 eV, against a bar of 0.40 and 1.71 for predicting no change", "least_change_taken_as_resolved": "0.8 eV"}}, "failed": {"a barrier's change between two metals on one substrate": "an error of 0.44 eV, against a bar of 0.40 and 0.38 for predicting no change", "work of separation": "an error in a change of 1.04 J/m², against a bar of 0.45 and 0.54 for predicting no change"}}, "known_limit": "Against measurements of liquid metals on crystals with a gap, this method's works of separation did worse than predicting no change. They are those of ideal, clean faces, and can be many times the measured ones, above all on diamond, SiC and nitrides.", "warnings": ["Nothing tests whether the two crystals would react, or whether this interface could be grown. Other faces, endings or oxygen contents can give very different values."], "caution": "Some of these results are doubtful; see the notes after them.", "substrate": {"formula": "Zr2N2S", "space_group": "P6_3/mmc", "lattice_lengths_A": [3.612, 3.612, 12.842], "face": "(0001)", "cells_in_the_ending": 1, "outer_planes_before_relaxing": "N, Zr at 0.4 Å, S at 2.3 Å", "hse06_gap_eV": 1.43, "r2scan_rvv10_gap_without_spin_orbit_coupling_eV": 0.88, "spin_orbit_coupling_included": true, "bare_ionisation_energy_eV": 5.73, "bare_electron_affinity_eV": 4.3}, "film": {"formula": "Ti3Al", "space_group": "P6_3/mmc", "lattice_lengths_A": [5.74, 5.74, 4.624], "face": "(0001)", "cells_in_the_ending": 1, "outer_planes_before_relaxing": "Ti₃Al, Ti₃Al at 2.3 Å", "note": "The lattice lengths are the unstrained crystal's, and the bare levels the strained film's.", "bare_work_function_eV": 4.45}, "fit": "3 cells of Ti₃Al(0001) on 7 of Zr₂N₂S(0001), with [01-10] along [5-4-10], in 79.1 Å² and 200 atoms; the film is strained by −3.9% and −3.9% in the plane and +2.1% along its normal", "values": {"electron_barrier_eV": -0.22, "hole_barrier_eV": 1.65, "work_of_separation_J_per_m2": 3.43, "shortest_distance_across_A": 1.96, "interface_dipole_eV": 0.37}, "standard_errors": {"electron_barrier_eV": 0.22, "hole_barrier_eV": 0.22, "interface_dipole_eV": 0.22}, "definitions": {"electron_barrier_eV": "The substrate's conduction edge less the Fermi level.", "hole_barrier_eV": "The Fermi level less the substrate's valence edge.", "work_of_separation_J_per_m2": "The energy to part the interface into two relaxed slabs, with the film still strained.", "shortest_distance_across_A": "The shortest distance between an atom of the substrate and one of the film.", "interface_dipole_eV": "How far joining raises the film's levels against the substrate's, from where a common vacuum level puts them.", "standard_errors": "Rough allowances for tied endings, a field in a slab, charge in r²SCAN's bands or a semimetal's gap on the k-mesh. They aren't statistical, and leave out the method's own error."}, "search": ["the learned potential PET-MAD, with D3's dispersion, relaxed 32 placings, and has a work of separation of 3.58 J/m² for this one", "Zr₂N₂S ends, before relaxing and in one cell of its face, in N, Zr at 0.4 Å, S at 2.3 Å", "Ti₃Al ends, before relaxing and in one cell of its face, in Ti₃Al, Ti₃Al at 2.3 Å"], "other_endings": [], "bonding": "shortest distance across 1.96 Å (Ti–N, the film's atom first); contacts within 1.17 times their covalent radii and 0.7 Å of both atoms' shortest: Ti–N 20.2 per nm² at 1.96–2.30 Å, Al–N 3.8 per nm² at 2.00–2.09 Å, Ti–Zr 3.8 per nm² at 2.71–2.80 Å", "structure": {"cell_A": [[-1.806, 9.384, 0.0], [-7.223, -6.256, 0.0], [0.0, 0.0, 50.4]], "symbols": "N Zr S Zr N N Zr S Zr N N Zr S Zr N N Zr S Zr N N Zr S Zr N N Zr S Zr N N Zr S Zr N N Zr S Zr N N Zr S Zr N N Zr S Zr N N Zr S Zr N N Zr S Zr N N Zr S Zr N N Zr S Zr N N Zr S Zr N N Zr S Zr N N Zr S Zr N N Zr S Zr N N Zr S Zr N N Zr S Zr N N Zr S Zr N N Zr S Zr N N Zr S Zr N N Zr S Zr N N Zr S Zr N N Zr S Zr N N Zr S Zr N N Zr S Zr N Ti Ti Ti Al Ti Ti Ti Al Ti Ti Ti Al Ti Ti Ti Al Ti Ti Ti Al Ti Ti Ti Al Ti Ti Ti Al Ti Ti Ti Al Ti Ti Ti Al Ti Ti Ti Al Ti Ti Ti Al Ti Ti Ti Al Ti Ti Ti Al Ti Ti Ti Al Ti Ti Ti Al", "substrate_atoms": 140, "positions_from_the_learned_potential_A": [[-3.61, -2.08, 7.5], [-5.42, -1.04, 8.04], [-5.42, -3.13, 9.91], [-5.42, -1.04, 11.81], [-3.61, -2.09, 12.24], [-5.42, -1.04, 13.99], [-3.61, -2.09, 14.43], [-5.42, -3.13, 16.33], [-3.61, -2.09, 18.22], [-5.42, -1.04, 18.67], [-3.61, -2.09, 20.41], [-5.42, -1.04, 20.85], [-5.42, -3.13, 22.75], [-5.42, -1.04, 24.64], [-3.61, -2.09, 25.09], [-5.42, -1.06, 26.84], [-3.61, -2.09, 27.23], [-5.36, -3.21, 29.2], [-3.58, -2.26, 31.02], [-5.15, -0.62, 31.89], [-5.42, 1.05, 7.5], [-7.22, 2.09, 8.04], [-7.22, 0.0, 9.91], [-7.23, 2.09, 11.81], [-5.42, 1.04, 12.24], [-7.22, 2.09, 13.99], [-5.42, 1.04, 14.43], [-7.22, -0.0, 16.33], [-5.42, 1.04, 18.22], [-7.22, 2.09, 18.67], [-5.42, 1.04, 20.41], [-7.22, 2.09, 20.85], [-7.22, -0.0, 22.75], [-7.22, 2.09, 24.64], [-5.42, 1.04, 25.09], [-7.23, 2.09, 26.84], [-5.41, 1.04, 27.22], [-7.21, -0.01, 29.16], [-5.35, 1.12, 30.69], [-7.06, 1.93, 31.81], [-1.8, 1.05, 7.5], [-3.61, 2.09, 8.04], [-3.61, 0.0, 9.91], [-3.61, 2.09, 11.81], [-1.81, 1.04, 12.24], [-3.61, 2.09, 13.99], [-1.81, 1.04, 14.43], [-3.61, -0.0, 16.33], [-1.81, 1.04, 18.22], [-3.61, 2.09, 18.67], [-1.81, 1.04, 20.41], [-3.61, 2.09, 20.85], [-3.61, -0.0, 22.75], [-3.61, 2.09, 24.64], [-1.81, 1.04, 25.09], [-3.6, 2.1, 26.84], [-1.82, 1.04, 27.25], [-3.6, 0.01, 29.1], [-1.82, 1.04, 30.95], [-3.87, 2.21, 31.9], [-3.61, 4.18, 7.5], [-5.42, 5.22, 8.04], [-5.42, 3.13, 9.91], [-5.42, 5.21, 11.81], [-3.61, 4.17, 12.24], [-5.42, 5.21, 13.99], [-3.61, 4.17, 14.43], [-5.42, 3.13, 16.33], [-3.61, 4.17, 18.22], [-5.42, 5.21, 18.67], [-3.61, 4.17, 20.41], [-5.42, 5.21, 20.85], [-5.42, 3.13, 22.75], [-5.42, 5.21, 24.64], [-3.61, 4.17, 25.09], [-5.41, 5.22, 26.83], [-3.61, 4.18, 27.25], [-5.45, 3.2, 29.13], [-3.82, 4.18, 30.99], [-5.74, 4.77, 31.98], [-7.22, 4.18, 7.5], [-7.22, -4.16, 8.04], [-7.22, -6.25, 9.91], [-7.23, -4.17, 11.81], [-7.22, 4.17, 12.24], [-7.22, -4.17, 13.99], [-7.22, 4.17, 14.43], [0.0, 0.0, 16.33], [-7.22, 4.17, 18.22], [-7.22, -4.17, 18.67], [-7.22, 4.17, 20.41], [-7.22, -4.17, 20.85], [0.0, 0.0, 22.75], [-7.22, -4.17, 24.64], [-7.22, 4.17, 25.09], [-7.23, -4.16, 26.86], [-7.23, 4.17, 27.23], [-0.08, -0.04, 29.17], [-7.49, 4.01, 30.95], [-7.23, -3.99, 31.98], [-7.22, -2.08, 7.5], [-1.8, 5.22, 8.04], [-1.81, 3.13, 9.91], [-1.81, 5.21, 11.81], [-7.22, -2.09, 12.24], [-1.81, 5.21, 13.99], [-7.22, -2.09, 14.43], [-1.81, 3.13, 16.33], [-7.22, -2.09, 18.22], [-1.81, 5.21, 18.67], [-7.22, -2.09, 20.41], [-1.81, 5.21, 20.85], [-1.81, 3.13, 22.75], [-1.81, 5.21, 24.64], [-7.22, -2.09, 25.09], [-1.8, 5.21, 26.85], [-7.23, -2.08, 27.25], [-1.79, 3.21, 29.34], [-6.84, -2.02, 30.97], [-8.18, -0.86, 32.11], [-1.8, 7.31, 7.5], [-1.8, -1.04, 8.04], [-3.61, 6.26, 9.91], [-1.81, -1.04, 11.81], [-1.81, 7.3, 12.24], [-1.81, -1.04, 13.99], [-1.81, 7.3, 14.43], [-3.61, 6.26, 16.33], [-1.81, 7.3, 18.22], [-1.81, -1.04, 18.67], [-1.81, 7.3, 20.41], [-1.81, -1.04, 20.85], [-3.61, 6.26, 22.75], [-1.81, -1.04, 24.64], [-1.81, 7.3, 25.09], [-1.8, -1.06, 26.84], [-1.8, 7.3, 27.23], [-3.6, 6.18, 29.26], [-1.82, 7.3, 31.02], [-1.94, -1.04, 31.36], [-2.06, -1.38, 42.79], [-2.14, 6.02, 42.79], [-4.73, 5.52, 42.79], [-8.4, 2.34, 42.9], [-8.1, 0.81, 40.5], [-0.85, -0.26, 40.5], [-7.21, 3.38, 40.5], [-3.58, 6.52, 40.46], [-2.07, -1.33, 38.13], [-2.11, 6.0, 38.13], [-4.77, 5.5, 38.13], [-8.4, 2.35, 38.13], [-8.09, 0.76, 35.76], [-0.78, -0.32, 35.86], [-7.18, 3.41, 35.72], [-3.59, 6.52, 35.82], [-1.88, -1.2, 33.29], [-2.2, 5.9, 33.56], [-4.77, 5.59, 33.56], [-8.25, 2.35, 33.5], [-5.67, 2.79, 42.79], [-3.95, 0.81, 42.79], [-6.54, 0.31, 42.79], [-2.98, 3.39, 42.9], [-2.68, 1.85, 40.5], [-4.46, 3.91, 40.5], [-1.79, 4.42, 40.5], [-5.39, 1.31, 40.46], [-5.68, 2.84, 38.13], [-3.91, 0.79, 38.13], [-6.57, 0.28, 38.13], [-2.98, 3.39, 38.13], [-2.68, 1.77, 35.78], [-4.51, 3.9, 35.75], [-1.86, 4.36, 35.83], [-5.4, 1.31, 35.57], [-5.64, 2.9, 33.04], [-3.93, 0.69, 33.26], [-6.7, 0.22, 33.1], [-3.05, 3.22, 33.56], [-7.48, -2.42, 42.79], [-5.76, -4.41, 42.79], [-1.12, 1.35, 42.79], [-4.79, -1.83, 42.9], [-4.49, -3.37, 40.5], [-6.27, -1.31, 40.5], [-3.6, -0.79, 40.5], [-7.19, -3.91, 40.46], [-7.48, -2.37, 38.13], [-5.72, -4.42, 38.13], [-1.16, 1.33, 38.13], [-4.79, -1.82, 38.13], [-4.51, -3.31, 35.86], [-6.3, -1.27, 35.72], [-3.58, -0.79, 35.78], [-7.17, -3.9, 35.83], [-7.69, -2.43, 33.5], [-5.56, -4.21, 33.4], [-0.92, 1.27, 33.6], [-4.85, -1.75, 33.53]], "relaxed_positions_A": [[-3.61, -2.08, 7.5], [-5.42, -1.04, 8.04], [-5.42, -3.13, 9.91], [-5.42, -1.04, 11.81], [-3.61, -2.09, 12.24], [-5.42, -1.04, 13.99], [-3.61, -2.09, 14.43], [-5.42, -3.13, 16.33], [-3.61, -2.09, 18.22], [-5.42, -1.04, 18.67], [-3.61, -2.09, 20.41], [-5.42, -1.04, 20.85], [-5.42, -3.13, 22.75], [-5.42, -1.04, 24.64], [-3.61, -2.09, 25.09], [-5.42, -1.06, 26.84], [-3.61, -2.09, 27.24], [-5.36, -3.21, 29.22], [-3.58, -2.2, 31.01], [-5.12, -0.64, 31.9], [-5.42, 1.05, 7.5], [-7.22, 2.09, 8.04], [-7.22, 0.0, 9.91], [-7.23, 2.09, 11.81], [-5.42, 1.04, 12.24], [-7.22, 2.09, 13.99], [-5.42, 1.04, 14.43], [-7.22, 0.0, 16.33], [-5.42, 1.04, 18.22], [-7.22, 2.09, 18.67], [-5.42, 1.04, 20.41], [-7.22, 2.09, 20.85], [-7.22, 0.0, 22.75], [-7.22, 2.09, 24.64], [-5.42, 1.04, 25.09], [-7.22, 2.08, 26.84], [-5.41, 1.04, 27.22], [-7.2, 0.0, 29.19], [-5.34, 1.12, 30.75], [-7.05, 1.92, 31.88], [-1.8, 1.05, 7.5], [-3.61, 2.09, 8.04], [-3.61, 0.0, 9.91], [-3.61, 2.09, 11.81], [-1.81, 1.04, 12.24], [-3.61, 2.09, 13.99], [-1.81, 1.04, 14.43], [-3.61, 0.0, 16.33], [-1.81, 1.04, 18.22], [-3.61, 2.09, 18.67], [-1.81, 1.04, 20.41], [-3.61, 2.09, 20.85], [-3.61, 0.0, 22.75], [-3.61, 2.09, 24.64], [-1.81, 1.04, 25.09], [-3.61, 2.1, 26.85], [-1.81, 1.04, 27.25], [-3.61, 0.01, 29.13], [-1.76, 1.05, 30.97], [-3.86, 2.24, 31.97], [-3.61, 4.18, 7.5], [-5.42, 5.22, 8.04], [-5.42, 3.13, 9.91], [-5.42, 5.21, 11.81], [-3.61, 4.17, 12.24], [-5.42, 5.21, 13.99], [-3.61, 4.17, 14.43], [-5.42, 3.13, 16.33], [-3.61, 4.17, 18.22], [-5.42, 5.21, 18.67], [-3.61, 4.17, 20.41], [-5.42, 5.21, 20.85], [-5.42, 3.13, 22.75], [-5.42, 5.21, 24.64], [-3.61, 4.17, 25.09], [-5.42, 5.21, 26.83], [-3.61, 4.18, 27.25], [-5.46, 3.2, 29.17], [-3.81, 4.2, 31.03], [-5.74, 4.76, 32.02], [-7.22, 4.18, 7.5], [-7.22, -4.16, 8.04], [-7.22, -6.25, 9.91], [-7.23, -4.17, 11.81], [-7.22, 4.17, 12.24], [-7.22, -4.17, 13.99], [-7.22, 4.17, 14.43], [0.0, 0.0, 16.33], [-7.22, 4.17, 18.22], [-7.22, -4.17, 18.67], [-7.22, 4.17, 20.41], [-7.22, -4.17, 20.85], [0.0, 0.0, 22.75], [-7.22, -4.17, 24.64], [-7.22, 4.17, 25.09], [-7.24, -4.17, 26.85], [-7.23, 4.17, 27.24], [-0.06, -0.02, 29.17], [-7.47, 4.01, 30.96], [-7.22, -4.0, 32.03], [-7.22, -2.08, 7.5], [-1.8, 5.22, 8.04], [-1.81, 3.13, 9.91], [-1.81, 5.21, 11.81], [-7.22, -2.09, 12.24], [-1.81, 5.21, 13.99], [-7.22, -2.09, 14.43], [-1.81, 3.13, 16.33], [-7.22, -2.09, 18.22], [-1.81, 5.21, 18.67], [-7.22, -2.09, 20.41], [-1.81, 5.21, 20.85], [-1.81, 3.13, 22.75], [-1.81, 5.21, 24.64], [-7.22, -2.09, 25.09], [-1.8, 5.21, 26.85], [-7.23, -2.08, 27.25], [-1.79, 3.2, 29.36], [-6.86, -2.02, 30.99], [-8.21, -0.86, 32.1], [-1.8, 7.31, 7.5], [-1.8, -1.04, 8.04], [-3.61, 6.26, 9.91], [-1.81, -1.04, 11.81], [-1.81, 7.3, 12.24], [-1.81, -1.04, 13.99], [-1.81, 7.3, 14.43], [-3.61, 6.26, 16.33], [-1.81, 7.3, 18.22], [-1.81, -1.04, 18.67], [-1.81, 7.3, 20.41], [-1.81, -1.04, 20.85], [-3.61, 6.26, 22.75], [-1.81, -1.04, 24.64], [-1.81, 7.3, 25.09], [-1.81, -1.06, 26.84], [-1.8, 7.3, 27.24], [-3.6, 6.18, 29.26], [-1.77, 7.3, 31.03], [-1.91, -1.03, 31.35], [-2.06, -1.38, 42.84], [-2.14, 6.02, 42.84], [-4.73, 5.52, 42.84], [-8.4, 2.35, 42.95], [-8.1, 0.81, 40.55], [-0.85, -0.26, 40.55], [-7.21, 3.38, 40.55], [-3.58, 6.52, 40.51], [-2.07, -1.33, 38.18], [-2.11, 6.0, 38.18], [-4.77, 5.5, 38.18], [-8.4, 2.35, 38.18], [-8.07, 0.78, 35.78], [-0.82, -0.3, 35.89], [-7.2, 3.4, 35.77], [-3.58, 6.53, 35.89], [-1.9, -1.23, 33.3], [-2.22, 5.89, 33.58], [-4.78, 5.62, 33.6], [-8.29, 2.36, 33.5], [-5.67, 2.79, 42.84], [-3.95, 0.81, 42.84], [-6.54, 0.31, 42.84], [-2.98, 3.39, 42.95], [-2.68, 1.85, 40.55], [-4.46, 3.91, 40.55], [-1.79, 4.42, 40.55], [-5.39, 1.31, 40.51], [-5.68, 2.84, 38.18], [-3.91, 0.79, 38.18], [-6.58, 0.29, 38.18], [-2.98, 3.39, 38.18], [-2.7, 1.82, 35.81], [-4.51, 3.91, 35.81], [-1.84, 4.38, 35.87], [-5.4, 1.32, 35.65], [-5.66, 2.89, 33.12], [-3.89, 0.68, 33.34], [-6.69, 0.2, 33.15], [-3.05, 3.26, 33.59], [-7.48, -2.42, 42.84], [-5.76, -4.41, 42.84], [-1.12, 1.35, 42.84], [-4.79, -1.82, 42.95], [-4.49, -3.36, 40.55], [-6.27, -1.31, 40.55], [-3.6, -0.79, 40.55], [-7.19, -3.91, 40.51], [-7.48, -2.37, 38.18], [-5.72, -4.42, 38.18], [-1.16, 1.33, 38.18], [-4.79, -1.82, 38.18], [-4.52, -3.32, 35.88], [-6.27, -1.26, 35.77], [-3.58, -0.79, 35.82], [-7.18, -3.9, 35.89], [-7.66, -2.41, 33.55], [-5.59, -4.24, 33.45], [-0.97, 1.28, 33.64], [-4.84, -1.77, 33.52]], "largest_force_eV_per_A": 0.062}, "notes_on_the_results": {"warnings": ["The Fermi level has reached r²SCAN's own conduction band, whose carriers hold it back, so the barriers are less sure. The edges are read just behind the relaxed atoms.", "A negative barrier's size isn't reliable, since the edges were corrected after the charge had settled, and the k-mesh misses the band's extremum. It means that there is little or no barrier, and that the other is about the gap."]}, "run_times": ["structure search with the learned potential PET-MAD and D3 (200 atoms): 332 s on 16 vCPUs (AMD EPYC).", "r²SCAN+rVV10 potentials and edges of a bulk crystal in our DFT code (10 atoms): 8 s on 16 vCPUs (AMD EPYC).", "HSE06 band edges of a bulk crystal in our DFT code (10 atoms): 9 s on 16 vCPUs (AMD EPYC).", "r²SCAN+rVV10 relaxation of a slab in our DFT code, 3 runs (60 to 200 atoms): 54 to 395 s each on 16 vCPUs (AMD EPYC, Intel Xeon).", "r²SCAN+rVV10 single point of a slab in our DFT code (200 atoms): 264 s on 60 vCPUs (AMD EPYC).", "r²SCAN+rVV10 single point of a slab in our DFT code, 2 runs (60 to 140 atoms): 89 to 157 s each on 16 vCPUs (AMD EPYC, Intel Xeon)."]}